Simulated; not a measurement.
{"material": "Im-3m Nb(110) on Cm AlGa₃N₄(010) [wurtzite (11-20)]", "family": "metals on semiconductors and insulators", "design": {"substrate": "AlGa3N4", "film": "Nb", "fit": 1}, "method": "One abrupt interface between two stoichiometric slabs in vacuum, at 0 K, with the film strained to the substrate. Indices are on the axes of each space group's standard setting. Each crystal was relaxed beforehand in r²SCAN+rVV10 in VASP. The learned potential PET-MAD ranked its faces and endings, and with D3 chose the arrangement, and but for magnetic metals and some other magnets set the film's thinning and inner displacements and each slab's far face, which DFT holds as they are. r²SCAN+rVV10 in our DFT code (PAW, 480 eV, dipole correction) relaxed up to 6 Å on each side of the interface, and the same atoms of each slab alone, for up to three pairs of endings. The values are those of the pair with the highest work of separation less the cost of its two cuts, which is the potential's less what the bare slabs gain in DFT. Band edges are those of the unstrained bulk crystals in HSE06, plus any spin–orbit shift from r²SCAN in VASP, lined up by the atoms' potentials in each slab's middle, and followed to the interface along any field there.", "check_against_measurements": {"summary": "The barriers were compared with published measurements on 249 pairs, whatever face was measured and with a pair's two barriers related by its measured gap, and were 0.45 eV off for electrons and 0.53 for holes (root mean square), with the largest misses on wide gaps. Their differences between two substrates under one metal beat predicting none, though for electrons only narrowly without the gaps of over 5 eV, but those between two metals on one substrate didn't: they were 0.44 eV off against 0.38, though 70% of those measured at 0.2 eV or more had the right sign. The works were compared with those of 62 pairs, mostly from liquid drops on ceramics or glass and then raised by 28% (the median by which the solid metals' calculated surface energies exceed their liquids' measured surface tensions), and were 0.76 J/m² too high on average, most of all on nitrides, SiC and diamond, and their differences were worse than predicting none (1.04 against 0.54 J/m²). The dipole is unchecked. Where two metals' barriers were calculated to differ by 0.65 eV or more, the measured difference was typically a third of that, so a ranking of metals is the calculation's, and may not hold in real contacts. The 25 electron barriers that were calculated at 0.6 eV or less, with 1.5 eV or more for holes, were 0.5 eV too low on average. About a fifth of the library was added after this comparison: most of its magnets, ordered alloys and semimetals, every crystal of over 24 atoms, and those with Pr, Nd or a noble gas. Eleven electron barriers with those metals, seven of them Cr's, were then 0.77 eV off, or 0.43 without Cr on BN, which was 2.2 eV too low. Three more were stopped unfinished.", "properties": {"electron barrier": {"bar": "missed, with an error in a change of substrate of 0.63 eV, against a bar of 0.40 and 1.31 for predicting no change", "least_change_taken_as_resolved": "0.65 eV"}, "hole barrier": {"bar": "missed, with an error in a change of substrate of 0.80 eV, against a bar of 0.40 and 1.71 for predicting no change", "least_change_taken_as_resolved": "0.8 eV"}}, "failed": {"a barrier's change between two metals on one substrate": "an error of 0.44 eV, against a bar of 0.40 and 0.38 for predicting no change", "work of separation": "an error in a change of 1.04 J/m², against a bar of 0.45 and 0.54 for predicting no change"}}, "known_limit": "Against measurements of liquid metals on crystals with a gap, this method's works of separation did worse than predicting no change. They are those of ideal, clean faces, and can be many times the measured ones, above all on diamond, SiC and nitrides. Our DFT code often warns that a k-mesh, which is shifted off Γ, lacks the crystal's symmetry. For 107 bulk crystals with that warning, the HSE06 gaps were within 0.1 eV of VASP's. Its effect on the slabs is untested.", "warnings": ["AlGa₃N₄ is a small ordered cell, which stands for a crystal whose mixed atoms are usually disordered. Its gap and band edges may differ from a random one's by a few tenths of an eV.", "Nothing tests how far the two crystals would react in time, or whether this interface could be grown. Other faces, endings or oxygen contents can give very different values."], "substrate": {"formula": "AlGa3N4", "space_group": "Cm", "lattice_lengths_A": [11.642, 3.161, 5.475], "face": "(010)", "cells_in_the_ending": 1, "outer_planes_before_relaxing": "AlGa₃N₄, AlGa₃N₄ at 1.6 Å", "on_the_relaxed_bare_face": "each element's outermost atom lies at a depth of 0.0 Å for N, 0.2 Å for Ga and 0.3 Å for Al", "hse06_gap_eV": 3.73, "r2scan_rvv10_gap_without_spin_orbit_coupling_eV": 2.87, "spin_orbit_coupling_included": true, "bare_ionisation_energy_eV": 6.68, "bare_electron_affinity_eV": 2.95}, "film": {"formula": "Nb", "space_group": "Im-3m", "lattice_lengths_A": [3.294, 3.294, 3.294], "face": "(110)", "cells_in_the_ending": 1, "outer_planes_before_relaxing": "Nb, Nb at 2.3 Å", "note": "The lattice lengths are the unstrained crystal's, and the bare levels the strained film's.", "bare_work_function_eV": 4.7}, "fit": "15 cells of Nb(110) on 2 of AlGa₃N₄(010), with [1-13] along [001], in 112.5 Å² and 267 atoms; the film is strained by +1.6% and −3.8% in the plane and +1.7% along its normal", "values": {"electron_barrier_eV": 1.12, "hole_barrier_eV": 2.61, "work_of_separation_J_per_m2": 2.86, "shortest_distance_across_A": 2.1, "interface_dipole_eV": 0.62}, "standard_errors": {}, "definitions": {"electron_barrier_eV": "The substrate's conduction edge less the Fermi level.", "hole_barrier_eV": "The Fermi level less the substrate's valence edge.", "work_of_separation_J_per_m2": "The energy to part the interface into two relaxed slabs, with the film still strained.", "shortest_distance_across_A": "The shortest distance between an atom of the substrate and one of the film.", "interface_dipole_eV": "How far joining raises the film's levels against the substrate's, from where a common vacuum level puts them."}, "search": ["the learned potential PET-MAD, with D3's dispersion, relaxed 32 placings, and has a work of separation of 2.96 J/m² for this one", "AlGa₃N₄ ends, before relaxing and in one cell of its face, in AlGa₃N₄, AlGa₃N₄ at 1.6 Å", "AlGa₃N₄'s indices are on its ordered cell's axes, and its (010) is the (11-20) face of its parent wurtzite"], "other_endings": [], "bonding": "shortest distance across 2.10 Å (Nb–N, the film's atom first); contacts within 1.17 times their covalent radii and 0.7 Å of both atoms' shortest: Nb–N 14.2 per nm² at 2.10–2.71 Å, Nb–Ga 13.3 per nm² at 2.50–3.01 Å, Nb–Al 3.6 per nm² at 2.64–2.84 Å", "structure": {"cell_A": [[5.475, 0.0, 0.0], [0.002, 20.548, 0.0], [0.0, 0.0, 43.2]], "symbols": "Ga Ga Ga Al N N N N Ga Ga Ga Al N N N N Ga Ga Ga Al N N N N Ga Ga Ga Al N N N N Ga Ga Ga Al N N N N Ga Ga Ga Al N N N N Ga Ga Ga Al N N N N Ga Ga Ga Al N N N N Ga Ga Ga Al N N N N Ga Ga Ga Al N N N N Ga Ga Ga Al N N N N Ga Ga Ga Al N N N N Ga Ga Ga Al N N N N Ga Ga Ga Al N N N N Ga Ga Ga Al N N N N Ga Ga Ga Al N N N N Ga Ga Ga Al N N N N Ga Ga Ga Al N N N N Ga Ga Ga Al N N N N Ga Ga Ga Al N N N N Ga Ga Ga Al N N N N Ga Ga Ga Al N N N N Ga Ga Ga Al N N N N Ga Ga Ga Al N N N N Nb Nb Nb Nb Nb Nb Nb Nb Nb Nb Nb Nb Nb Nb Nb Nb Nb Nb Nb Nb Nb Nb Nb Nb Nb Nb Nb Nb Nb Nb Nb Nb Nb Nb Nb Nb Nb Nb Nb Nb Nb Nb Nb Nb Nb Nb Nb Nb Nb Nb Nb Nb Nb Nb Nb Nb Nb Nb Nb Nb Nb Nb Nb Nb Nb Nb Nb Nb Nb Nb Nb Nb Nb Nb Nb", "substrate_atoms": 192, "positions_from_the_learned_potential_A": [[2.54, 5.03, 7.42], [1.08, 2.45, 7.44], [2.56, 20.45, 7.43], [1.09, 7.61, 7.46], [2.76, 3.22, 7.28], [0.88, 0.65, 7.17], [2.71, 8.36, 7.23], [0.9, 5.85, 7.22], [5.45, 10.28, 8.74], [3.67, 7.72, 8.75], [5.46, 5.15, 8.74], [3.66, 2.59, 8.78], [0.04, 8.32, 8.81], [3.65, 5.78, 8.79], [5.44, 3.2, 8.79], [3.65, 0.69, 8.78], [2.73, 5.14, 10.39], [0.92, 2.58, 10.4], [2.74, 0.01, 10.4], [0.92, 7.72, 10.4], [2.78, 3.17, 10.38], [0.9, 0.63, 10.36], [2.71, 8.34, 10.38], [0.91, 5.81, 10.37], [5.48, 10.27, 11.96], [3.65, 7.72, 11.96], [0.01, 5.16, 11.96], [3.65, 2.59, 11.96], [0.04, 8.31, 11.96], [3.65, 5.77, 11.96], [5.44, 3.21, 11.96], [3.66, 0.69, 11.96], [2.74, 5.14, 13.54], [0.91, 2.58, 13.54], [2.75, 0.02, 13.54], [0.92, 7.72, 13.54], [2.78, 3.17, 13.54], [0.91, 0.64, 13.54], [2.7, 8.34, 13.54], [0.92, 5.83, 13.54], [5.48, 10.27, 15.12], [3.65, 7.72, 15.12], [0.01, 5.16, 15.12], [3.65, 2.59, 15.12], [0.04, 8.31, 15.12], [3.65, 5.77, 15.12], [5.44, 3.21, 15.12], [3.66, 0.69, 15.12], [2.74, 5.14, 16.7], [0.91, 2.58, 16.7], [2.75, 0.02, 16.7], [0.92, 7.72, 16.7], [2.78, 3.17, 16.7], [0.91, 0.64, 16.7], [2.7, 8.34, 16.7], [0.92, 5.83, 16.7], [5.48, 10.27, 18.28], [3.65, 7.72, 18.28], [0.01, 5.16, 18.28], [3.65, 2.59, 18.28], [0.04, 8.31, 18.28], [3.65, 5.77, 18.28], [5.44, 3.21, 18.28], [3.66, 0.69, 18.28], [2.75, 5.14, 19.85], [0.93, 2.58, 19.83], [2.73, 0.01, 19.81], [0.93, 7.73, 19.86], [2.78, 3.19, 19.86], [0.92, 0.65, 19.84], [2.72, 8.35, 19.87], [0.94, 5.84, 19.85], [0.02, 10.28, 21.43], [3.68, 7.71, 21.42], [0.04, 5.14, 21.38], [3.67, 2.59, 21.39], [0.06, 8.32, 21.48], [3.69, 5.77, 21.45], [5.46, 3.2, 21.43], [3.66, 0.7, 21.38], [2.81, 5.09, 23.03], [0.94, 2.55, 22.99], [2.73, 0.03, 22.9], [0.95, 7.71, 23.05], [2.79, 3.14, 23.0], [0.91, 0.62, 22.95], [2.73, 8.34, 23.0], [1.01, 5.83, 22.93], [0.21, 10.33, 24.59], [3.61, 7.69, 24.56], [0.13, 5.13, 24.42], [3.7, 2.46, 24.51], [0.13, 8.22, 24.73], [3.72, 5.73, 24.65], [5.44, 3.18, 24.52], [3.7, 0.56, 24.47], [2.54, 15.3, 7.42], [1.08, 12.72, 7.44], [2.56, 10.17, 7.43], [1.09, 17.89, 7.46], [2.76, 13.49, 7.28], [0.88, 10.92, 7.17], [2.71, 18.64, 7.23], [0.9, 16.13, 7.22], [5.45, 0.0, 8.74], [3.67, 17.99, 8.75], [5.46, 15.43, 8.74], [3.67, 12.86, 8.78], [0.04, 18.6, 8.81], [3.65, 16.06, 8.79], [5.44, 13.48, 8.79], [3.65, 10.96, 8.78], [2.73, 15.41, 10.39], [0.92, 12.86, 10.4], [2.74, 10.29, 10.4], [0.92, 17.99, 10.4], [2.78, 13.45, 10.38], [0.9, 10.91, 10.36], [2.71, 18.61, 10.38], [0.91, 16.09, 10.37], [5.48, 20.55, 11.96], [3.65, 17.99, 11.96], [0.01, 15.43, 11.96], [3.65, 12.86, 11.96], [0.04, 18.59, 11.96], [3.65, 16.05, 11.96], [5.44, 13.48, 11.96], [3.66, 10.96, 11.96], [2.74, 15.41, 13.54], [0.92, 12.86, 13.54], [2.75, 10.29, 13.54], [0.92, 18.0, 13.54], [2.78, 13.45, 13.54], [0.91, 10.91, 13.54], [2.7, 18.62, 13.54], [0.92, 16.1, 13.54], [5.48, 20.55, 15.12], [3.65, 17.99, 15.12], [0.01, 15.43, 15.12], [3.65, 12.86, 15.12], [0.04, 18.59, 15.12], [3.65, 16.05, 15.12], [5.44, 13.48, 15.12], [3.66, 10.96, 15.12], [2.74, 15.41, 16.7], [0.92, 12.86, 16.7], [2.75, 10.29, 16.7], [0.92, 18.0, 16.7], [2.78, 13.45, 16.7], [0.91, 10.91, 16.7], [2.7, 18.62, 16.7], [0.92, 16.1, 16.7], [5.48, 20.55, 18.28], [3.65, 17.99, 18.28], [0.01, 15.43, 18.28], [3.65, 12.86, 18.28], [0.04, 18.59, 18.28], [3.65, 16.05, 18.28], [5.44, 13.48, 18.28], [3.66, 10.96, 18.28], [2.73, 15.41, 19.87], [0.91, 12.86, 19.88], [2.76, 10.3, 19.86], [0.9, 17.98, 19.82], [2.78, 13.45, 19.88], [0.92, 10.92, 19.87], [2.68, 18.61, 19.83], [0.91, 16.08, 19.88], [5.45, 0.01, 21.37], [3.62, 17.96, 21.37], [5.46, 15.41, 21.43], [3.64, 12.87, 21.44], [5.45, 18.6, 21.36], [3.62, 16.03, 21.51], [5.43, 13.47, 21.52], [3.68, 10.97, 21.49], [2.72, 15.45, 23.14], [0.87, 12.91, 23.15], [2.8, 10.28, 23.06], [0.84, 18.03, 22.88], [2.75, 13.48, 23.04], [0.97, 10.95, 23.0], [2.6, 18.64, 22.86], [0.91, 16.14, 22.96], [0.1, 20.47, 24.54], [3.31, 18.26, 24.52], [0.06, 16.17, 24.64], [3.6, 12.78, 24.52], [5.38, 18.44, 24.5], [3.46, 16.09, 24.89], [5.42, 13.3, 24.93], [3.69, 10.86, 24.76], [2.75, 5.14, 36.03], [4.22, 4.45, 33.77], [2.76, 5.14, 31.39], [4.15, 4.55, 29.04], [2.53, 5.23, 26.46], [3.12, 2.4, 36.03], [4.58, 1.71, 33.77], [3.12, 2.4, 31.39], [4.56, 1.71, 29.14], [2.96, 2.6, 27.17], [0.2, 3.77, 36.03], [1.66, 3.08, 33.77], [0.2, 3.77, 31.39], [1.56, 3.16, 29.17], [0.08, 3.58, 26.56], [3.48, 20.21, 36.03], [4.95, 19.52, 33.77], [3.49, 20.21, 31.39], [5.01, 19.47, 29.01], [3.5, 20.48, 26.45], [0.56, 1.03, 36.03], [2.03, 0.34, 33.77], [0.57, 1.03, 31.39], [2.07, 0.29, 29.11], [0.63, 0.96, 27.04], [3.85, 17.47, 36.03], [5.31, 16.78, 33.77], [3.85, 17.47, 31.39], [0.01, 16.76, 28.99], [4.24, 17.51, 26.72], [0.93, 18.84, 36.03], [2.39, 18.15, 33.77], [0.93, 18.84, 31.39], [2.53, 18.12, 28.98], [1.14, 18.81, 26.48], [4.21, 14.73, 36.03], [0.2, 14.04, 33.77], [4.22, 14.73, 31.39], [0.3, 14.02, 28.95], [4.41, 14.66, 26.49], [1.29, 16.1, 36.03], [2.76, 15.41, 33.77], [1.3, 16.1, 31.39], [2.91, 15.4, 28.97], [1.8, 16.09, 26.6], [4.58, 11.99, 36.03], [0.57, 11.3, 33.77], [4.58, 11.99, 31.39], [0.59, 11.3, 28.99], [4.74, 11.9, 26.67], [1.66, 13.36, 36.03], [3.12, 12.67, 33.77], [1.66, 13.36, 31.39], [3.18, 12.67, 28.97], [1.62, 13.33, 26.49], [4.94, 9.25, 36.03], [0.93, 8.56, 33.77], [4.95, 9.25, 31.39], [0.8, 8.56, 28.98], [4.65, 9.15, 26.62], [2.02, 10.62, 36.03], [3.49, 9.93, 33.77], [2.03, 10.62, 31.39], [3.41, 9.94, 29.02], [2.17, 10.73, 26.51], [5.31, 6.51, 36.03], [1.3, 5.82, 33.77], [5.31, 6.51, 31.39], [1.18, 5.88, 28.98], [4.99, 6.43, 26.61], [2.39, 7.88, 36.03], [3.85, 7.19, 33.77], [2.39, 7.88, 31.39], [3.7, 7.21, 28.97], [1.89, 7.94, 26.61]], "relaxed_positions_A": [[2.54, 5.03, 7.42], [1.08, 2.45, 7.44], [2.56, 20.45, 7.43], [1.09, 7.61, 7.46], [2.76, 3.22, 7.28], [0.88, 0.65, 7.17], [2.71, 8.36, 7.23], [0.9, 5.85, 7.22], [5.45, 10.28, 8.74], [3.67, 7.72, 8.75], [5.46, 5.15, 8.74], [3.66, 2.59, 8.78], [0.04, 8.32, 8.81], [3.65, 5.78, 8.79], [5.44, 3.2, 8.79], [3.65, 0.69, 8.78], [2.73, 5.14, 10.39], [0.92, 2.58, 10.4], [2.74, 0.01, 10.4], [0.92, 7.72, 10.4], [2.78, 3.17, 10.38], [0.9, 0.63, 10.36], [2.71, 8.34, 10.38], [0.91, 5.81, 10.37], [5.48, 10.27, 11.96], [3.65, 7.72, 11.96], [0.01, 5.16, 11.96], [3.65, 2.59, 11.96], [0.04, 8.31, 11.96], [3.65, 5.77, 11.96], [5.44, 3.21, 11.96], [3.66, 0.69, 11.96], [2.74, 5.14, 13.54], [0.91, 2.58, 13.54], [2.75, 0.02, 13.54], [0.92, 7.72, 13.54], [2.78, 3.17, 13.54], [0.91, 0.64, 13.54], [2.7, 8.34, 13.54], [0.92, 5.83, 13.54], [5.48, 10.27, 15.12], [3.65, 7.72, 15.12], [0.01, 5.16, 15.12], [3.65, 2.59, 15.12], [0.04, 8.31, 15.12], [3.65, 5.77, 15.12], [5.44, 3.21, 15.12], [3.66, 0.69, 15.12], [2.74, 5.14, 16.7], [0.91, 2.58, 16.7], [2.75, 0.02, 16.7], [0.92, 7.72, 16.7], [2.78, 3.17, 16.7], [0.91, 0.64, 16.7], [2.7, 8.34, 16.7], [0.92, 5.83, 16.7], [5.48, 10.27, 18.28], [3.65, 7.72, 18.28], [0.01, 5.16, 18.28], [3.65, 2.59, 18.28], [0.04, 8.31, 18.28], [3.65, 5.77, 18.28], [5.44, 3.21, 18.28], [3.66, 0.69, 18.28], [2.76, 5.14, 19.87], [0.93, 2.58, 19.85], [2.74, 0.01, 19.83], [0.93, 7.73, 19.87], [2.78, 3.19, 19.85], [0.92, 0.64, 19.84], [2.72, 8.35, 19.87], [0.94, 5.83, 19.84], [0.01, 10.28, 21.44], [3.68, 7.71, 21.44], [0.06, 5.15, 21.4], [3.68, 2.59, 21.42], [0.06, 8.32, 21.48], [3.7, 5.77, 21.45], [5.47, 3.2, 21.43], [3.66, 0.7, 21.38], [2.84, 5.1, 23.06], [0.95, 2.55, 23.01], [2.74, 0.03, 22.93], [0.95, 7.72, 23.08], [2.8, 3.14, 23.01], [0.92, 0.61, 22.96], [2.73, 8.36, 23.0], [1.04, 5.83, 22.93], [0.16, 10.34, 24.59], [3.62, 7.73, 24.6], [0.19, 5.13, 24.46], [3.7, 2.46, 24.56], [0.12, 8.27, 24.72], [3.77, 5.75, 24.66], [5.45, 3.18, 24.52], [3.72, 0.56, 24.46], [2.54, 15.3, 7.42], [1.08, 12.72, 7.44], [2.56, 10.17, 7.43], [1.09, 17.89, 7.46], [2.76, 13.49, 7.28], [0.88, 10.92, 7.17], [2.71, 18.64, 7.23], [0.9, 16.13, 7.22], [5.45, 0.0, 8.74], [3.67, 17.99, 8.75], [5.46, 15.43, 8.74], [3.67, 12.86, 8.78], [0.04, 18.6, 8.81], [3.65, 16.06, 8.79], [5.44, 13.48, 8.79], [3.65, 10.96, 8.78], [2.73, 15.41, 10.39], [0.92, 12.86, 10.4], [2.74, 10.29, 10.4], [0.92, 17.99, 10.4], [2.78, 13.45, 10.38], [0.9, 10.91, 10.36], [2.71, 18.61, 10.38], [0.91, 16.09, 10.37], [5.48, 20.55, 11.96], [3.65, 17.99, 11.96], [0.01, 15.43, 11.96], [3.65, 12.86, 11.96], [0.04, 18.59, 11.96], [3.65, 16.05, 11.96], [5.44, 13.48, 11.96], [3.66, 10.96, 11.96], [2.74, 15.41, 13.54], [0.92, 12.86, 13.54], [2.75, 10.29, 13.54], [0.92, 18.0, 13.54], [2.78, 13.45, 13.54], [0.91, 10.91, 13.54], [2.7, 18.62, 13.54], [0.92, 16.1, 13.54], [5.48, 20.55, 15.12], [3.65, 17.99, 15.12], [0.01, 15.43, 15.12], [3.65, 12.86, 15.12], [0.04, 18.59, 15.12], [3.65, 16.05, 15.12], [5.44, 13.48, 15.12], [3.66, 10.96, 15.12], [2.74, 15.41, 16.7], [0.92, 12.86, 16.7], [2.75, 10.29, 16.7], [0.92, 18.0, 16.7], [2.78, 13.45, 16.7], [0.91, 10.91, 16.7], [2.7, 18.62, 16.7], [0.92, 16.1, 16.7], [5.48, 20.55, 18.28], [3.65, 17.99, 18.28], [0.01, 15.43, 18.28], [3.65, 12.86, 18.28], [0.04, 18.59, 18.28], [3.65, 16.05, 18.28], [5.44, 13.48, 18.28], [3.66, 10.96, 18.28], [2.73, 15.41, 19.88], [0.9, 12.86, 19.89], [2.75, 10.3, 19.88], [0.9, 17.99, 19.84], [2.77, 13.45, 19.86], [0.91, 10.91, 19.86], [2.68, 18.61, 19.83], [0.91, 16.09, 19.87], [5.45, 0.01, 21.39], [3.62, 17.97, 21.39], [5.45, 15.42, 21.45], [3.63, 12.88, 21.44], [5.45, 18.61, 21.36], [3.62, 16.04, 21.49], [5.42, 13.48, 21.5], [3.66, 10.98, 21.47], [2.71, 15.46, 23.14], [0.85, 12.92, 23.18], [2.78, 10.3, 23.07], [0.83, 18.03, 22.91], [2.72, 13.51, 22.99], [0.94, 10.96, 22.99], [2.6, 18.64, 22.87], [0.9, 16.14, 22.96], [0.12, 20.47, 24.58], [3.29, 18.24, 24.57], [0.06, 16.14, 24.67], [3.54, 12.85, 24.52], [5.38, 18.43, 24.52], [3.46, 16.11, 24.86], [5.39, 13.3, 24.91], [3.62, 10.93, 24.74], [2.77, 5.11, 36.05], [4.23, 4.42, 33.8], [2.77, 5.11, 31.42], [4.17, 4.51, 29.08], [2.59, 5.28, 26.49], [3.13, 2.37, 36.05], [4.59, 1.68, 33.8], [3.14, 2.37, 31.42], [4.56, 1.69, 29.17], [2.9, 2.65, 27.19], [0.21, 3.74, 36.05], [1.67, 3.05, 33.8], [0.22, 3.74, 31.42], [1.54, 3.11, 29.23], [0.07, 3.57, 26.58], [3.5, 20.18, 36.05], [4.96, 19.49, 33.8], [3.5, 20.18, 31.42], [5.01, 19.46, 29.02], [3.48, 20.48, 26.45], [0.58, 1.0, 36.05], [2.04, 0.32, 33.8], [0.58, 1.0, 31.42], [2.08, 0.28, 29.15], [0.64, 0.94, 27.05], [3.86, 17.44, 36.05], [5.33, 16.75, 33.8], [3.87, 17.44, 31.42], [0.0, 16.73, 29.03], [4.2, 17.48, 26.77], [0.94, 18.81, 36.05], [2.41, 18.12, 33.8], [0.95, 18.81, 31.42], [2.51, 18.11, 29.05], [1.1, 18.79, 26.55], [4.23, 14.7, 36.05], [0.21, 14.01, 33.8], [4.23, 14.7, 31.42], [0.29, 13.99, 29.0], [4.38, 14.63, 26.53], [1.31, 16.07, 36.05], [2.77, 15.38, 33.8], [1.31, 16.07, 31.42], [2.9, 15.37, 29.03], [1.76, 16.06, 26.67], [4.59, 11.96, 36.05], [0.58, 11.27, 33.8], [4.6, 11.96, 31.42], [0.6, 11.27, 29.04], [4.75, 11.88, 26.66], [1.67, 13.33, 36.05], [3.13, 12.64, 33.8], [1.68, 13.33, 31.42], [3.18, 12.64, 29.02], [1.64, 13.29, 26.57], [4.96, 9.22, 36.05], [0.94, 8.53, 33.8], [4.96, 9.22, 31.42], [0.84, 8.53, 29.06], [4.75, 9.13, 26.7], [2.04, 10.59, 36.05], [3.5, 9.9, 33.8], [2.04, 10.59, 31.42], [3.44, 9.92, 29.06], [2.17, 10.74, 26.51], [5.32, 6.48, 36.05], [1.31, 5.79, 33.8], [5.33, 6.48, 31.42], [1.23, 5.85, 29.03], [5.1, 6.43, 26.64], [2.4, 7.85, 36.05], [3.86, 7.16, 33.8], [2.41, 7.85, 31.42], [3.76, 7.19, 29.03], [2.03, 7.94, 26.72]], "largest_force_eV_per_A": 0.059}, "run_times": ["structure search with the learned potential PET-MAD and D3 (267 atoms): 559 s on 16 vCPUs (AMD EPYC).", "r²SCAN+rVV10 potentials and edges of a bulk crystal in our DFT code (8 atoms): 8 s on 16 vCPUs (Intel Xeon).", "HSE06 band edges of a bulk crystal in our DFT code (8 atoms): 14 s on 16 vCPUs (Intel Xeon).", "r²SCAN+rVV10 relaxation of a slab in our DFT code (267 atoms): 1,255 s on 60 vCPUs (Intel Xeon).", "r²SCAN+rVV10 single point of a slab in our DFT code (267 atoms): 311 s on 60 vCPUs (Intel Xeon).", "r²SCAN+rVV10 relaxation of a slab in our DFT code, 2 runs (75 to 192 atoms): 118 to 328 s each on 16 vCPUs (Intel Xeon).", "r²SCAN+rVV10 single point of a slab in our DFT code, 2 runs (75 to 192 atoms): 97 to 275 s each on 16 vCPUs (Intel Xeon)."]}